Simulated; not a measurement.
{"series": "O replaced by 2 X (4.5 per nm², or 3/4 for each (1×1) cell of the unreconstructed face), on bare wurtzite ZnO(10-10)", "what_changes": "the halogen X", "about": "These values are gathered from the members' own records, and the series may have further members that aren't given here. A pair of members is compared in the methods that have both. The methods disagree on it if two put it in opposite orders, each by more than any stated margin, and it's otherwise too close to tell if one is within that margin. Signs are counted likewise. A percentage is null where the mean size is within the margin. Agreement between methods doesn't show that they're right.", "quantities": [{"quantity": "the mean energy of O(surface) + 2 HX(g) → 2 X(surface) + H₂O(g), in eV", "methods_and_checks": ["r²SCAN+rVV10, on the lowest structures that a search on learned potentials and DFT's relaxations found. A mean or a change counts from the starting surface. RPBE, rev-vdW-DF2 and HSE06 are single points on the r²SCAN+rVV10 structures and lattice, and of those only rev-vdW-DF2 has dispersion. The cell keeps the untreated lattice, so a modified layer can be strained. Energies have no zero-point, thermal or spin–orbit terms, and none is a barrier. These values haven't been checked against measurements."], "members": [{"member": "F", "note": "Back bonds broken in the cell, besides those of the atoms that were exchanged: 0. Added atoms that lie beneath a neighbour: 2. Atoms other than H, N, O, S and halogens that lie over 1.2 Å from the starting places that they best match: 1 Zn (up to 1.4 Å). A structure with no broken back bond, and no added atom beneath a neighbour, is within 0.01 eV for each added atom, which is too near to rank.", "r²SCAN+rVV10": -1.61, "RPBE": -1.22, "rev-vdW-DF2": -1.34, "HSE06": -1.44}, {"member": "Cl", "note": "Back bonds broken in the cell, besides those of the atoms that were exchanged: 1. Added atoms that lie beneath a neighbour: 1. Atoms other than H, N, O, S and halogens that lie over 1.2 Å from the starting places that they best match: 3 Zn (up to 4.9 Å; 3 lifted by over 1.5 Å, and at most 2.3). New bonds among the surface's own atoms: 3 Zn–O.", "r²SCAN+rVV10": -2.38, "RPBE": -1.75, "rev-vdW-DF2": -2.15, "HSE06": -2.18}, {"member": "Br", "note": "Back bonds broken in the cell, besides those of the atoms that were exchanged: 1. Added atoms that lie beneath a neighbour: 1. Atoms other than H, N, O, S and halogens that lie over 1.2 Å from the starting places that they best match: 3 Zn (up to 4.9 Å; 3 lifted by over 1.5 Å, and at most 2.3). New bonds among the surface's own atoms: 3 Zn–O.", "r²SCAN+rVV10": -2.54, "RPBE": -1.79, "rev-vdW-DF2": -2.3, "HSE06": -2.28}], "agreement": {"margin": 0.03, "all methods": {"on_each_member's_sign": {"agree": 3, "disagree": 0}, "on_each_pair's_order": {"agree": 3, "disagree": 0}}, "RPBE against r²SCAN+rVV10": {"on_each_member's_sign": {"agree": 3, "disagree": 0}, "on_each_pair's_order": {"agree": 3, "disagree": 0}, "mean_difference": 0.59, "mean_absolute_difference_as_percent_of_the_mean_size": 27.1, "mean_absolute_difference_in_changes_between_members_as_percent_of_their_mean_size": 38.7}, "rev-vdW-DF2 against r²SCAN+rVV10": {"on_each_member's_sign": {"agree": 3, "disagree": 0}, "on_each_pair's_order": {"agree": 3, "disagree": 0}, "mean_difference": 0.247, "mean_absolute_difference_as_percent_of_the_mean_size": 11.3, "mean_absolute_difference_in_changes_between_members_as_percent_of_their_mean_size": 4.3}, "HSE06 against r²SCAN+rVV10": {"on_each_member's_sign": {"agree": 3, "disagree": 0}, "on_each_pair's_order": {"agree": 3, "disagree": 0}, "mean_difference": 0.21, "mean_absolute_difference_as_percent_of_the_mean_size": 9.6, "mean_absolute_difference_in_changes_between_members_as_percent_of_their_mean_size": 9.7}}}, {"quantity": "the rise of the vacuum level over the slab's inside, in eV", "methods_and_checks": ["r²SCAN+rVV10, on the lowest structures that a search on learned potentials and DFT's relaxations found. A mean or a change counts from the starting surface. RPBE, rev-vdW-DF2 and HSE06 are single points on the r²SCAN+rVV10 structures and lattice, and of those only rev-vdW-DF2 has dispersion. The cell keeps the untreated lattice, so a modified layer can be strained. Energies have no zero-point, thermal or spin–orbit terms, and none is a barrier. These values haven't been checked against measurements. A rebuilt layer's shift of levels depends on the structure that its search ended in, which all the methods share. In 76 such layers a second search moved it by a mean 22% (0.24 eV) in r²SCAN+rVV10, and by up to 2 eV, with a change of sign. It moved 78 plain overlayers' shifts by a mean 4%, and seven of those by 0.05 to 0.5 eV."], "members": [{"member": "F", "r²SCAN+rVV10": 1.26, "RPBE": 1.25, "rev-vdW-DF2": 1.22, "HSE06": 1.37}, {"member": "Cl", "r²SCAN+rVV10": 0.69, "RPBE": 0.74, "rev-vdW-DF2": 0.61, "HSE06": 0.81}, {"member": "Br", "r²SCAN+rVV10": 0.65, "RPBE": 0.67, "rev-vdW-DF2": 0.53, "HSE06": 0.77}], "agreement": {"margin": 0.03, "all methods": {"on_each_member's_sign": {"agree": 3, "disagree": 0}, "on_each_pair's_order": {"agree": 3, "disagree": 0}}, "RPBE against r²SCAN+rVV10": {"on_each_member's_sign": {"agree": 3, "disagree": 0}, "on_each_pair's_order": {"agree": 3, "disagree": 0}, "mean_difference": 0.02, "mean_absolute_difference_as_percent_of_the_mean_size": 3.1, "mean_absolute_difference_in_changes_between_members_as_percent_of_their_mean_size": 9.8}, "rev-vdW-DF2 against r²SCAN+rVV10": {"on_each_member's_sign": {"agree": 3, "disagree": 0}, "on_each_pair's_order": {"agree": 3, "disagree": 0}, "mean_difference": -0.08, "mean_absolute_difference_as_percent_of_the_mean_size": 9.2, "mean_absolute_difference_in_changes_between_members_as_percent_of_their_mean_size": 13.1}, "HSE06 against r²SCAN+rVV10": {"on_each_member's_sign": {"agree": 3, "disagree": 0}, "on_each_pair's_order": {"agree": 3, "disagree": 0}, "mean_difference": 0.117, "mean_absolute_difference_as_percent_of_the_mean_size": 13.5, "mean_absolute_difference_in_changes_between_members_as_percent_of_their_mean_size": 1.6}}}, {"quantity": "the energy to take off ZnX₂(g), in eV", "methods_and_checks": ["r²SCAN+rVV10. Each value is one local removal from the lowest structure that a search found, with ligands from within 5 Å. What stays behind was only relaxed, so a value is an upper bound, and can jump by several eV between members with the atom that was within reach and how well its hole heals. All the methods share those structures, so their agreement doesn't make such a jump a trend in etching. None has been checked against a measurement. RPBE, rev-vdW-DF2 and HSE06 are single points on the r²SCAN+rVV10 structures and lattice, and of those only rev-vdW-DF2 has dispersion. The cell keeps the untreated lattice, so a modified layer can be strained. Energies have no zero-point, thermal or spin–orbit terms, and none is a barrier."], "members": [{"member": "F", "note": "Bonds cut: 2 Zn–O and 4 Zn–F. It had 2 of its 2 ligands already.", "r²SCAN+rVV10": 3.78, "RPBE": 2.05, "rev-vdW-DF2": 3.07, "HSE06": 2.96}, {"member": "Cl", "note": "Bonds cut: 1 Zn–O and 2 Zn–Cl. It had 2 of its 2 ligands already.", "r²SCAN+rVV10": 2.61, "RPBE": 0.94, "rev-vdW-DF2": 2.09, "HSE06": 1.79}, {"member": "Br", "note": "Bonds cut: 2 Zn–Br and 1 Zn–O. It had 2 of its 2 ligands already.", "r²SCAN+rVV10": 2.41, "RPBE": 0.59, "rev-vdW-DF2": 1.91, "HSE06": 1.48}], "agreement": {"margin": 0.03, "all methods": {"on_each_member's_sign": {"agree": 3, "disagree": 0}, "on_each_pair's_order": {"agree": 3, "disagree": 0}}, "RPBE against r²SCAN+rVV10": {"on_each_member's_sign": {"agree": 3, "disagree": 0}, "on_each_pair's_order": {"agree": 3, "disagree": 0}, "mean_difference": -1.74, "mean_absolute_difference_as_percent_of_the_mean_size": 59.3, "mean_absolute_difference_in_changes_between_members_as_percent_of_their_mean_size": 10.9}, "rev-vdW-DF2 against r²SCAN+rVV10": {"on_each_member's_sign": {"agree": 3, "disagree": 0}, "on_each_pair's_order": {"agree": 3, "disagree": 0}, "mean_difference": -0.577, "mean_absolute_difference_as_percent_of_the_mean_size": 19.7, "mean_absolute_difference_in_changes_between_members_as_percent_of_their_mean_size": 15.3}, "HSE06 against r²SCAN+rVV10": {"on_each_member's_sign": {"agree": 3, "disagree": 0}, "on_each_pair's_order": {"agree": 3, "disagree": 0}, "mean_difference": -0.857, "mean_absolute_difference_as_percent_of_the_mean_size": 29.2, "mean_absolute_difference_in_changes_between_members_as_percent_of_their_mean_size": 8.0}}}]}